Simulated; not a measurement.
{"formula": "La5Pd2In19", "space_group": "P4/mmm", "property": "plasma frequency and Fermi velocity", "method": {"name": "r²SCAN", "program": "The DFT code and BoltzTraP2 26.3.1", "known_error": "In our tests on 28 metals, its plasma frequencies missed the measured ones by 13% in the median and were mostly too high, most of all in the magnets Fe and FeSn, at 1.7 and 2.6 times the measured."}, "notes": ["BoltzTraP2 interpolated the bands from 1530 irreducible k-points. The sums over the Fermi surface are at 300 K, without spin–orbit coupling. The plasma frequency is Drude's, unscreened. All electrons are taken to have one mean free path λ, which isn't calculated. Correlations that make electrons heavier are left out."], "values": {"plasma_frequency_eV": 4.02, "rms_fermi_velocity_1e5_m_per_s": 6.07, "resistivity_times_mean_free_path_1e-16_ohm_m2": 20.2, "lowest_plasma_frequency_eV": 2.57, "highest_plasma_frequency_eV": 4.57, "resistivity_times_mean_free_path_along_best_axis_1e-16_ohm_m2": 15.9, "resistivity_times_mean_free_path_along_worst_axis_1e-16_ohm_m2": 44.2}, "structure": {"cell": {"a": 4.762, "c": 29.55}, "sites": [["La", "1a", 0, 0, 0], ["La", "2g", 0, 0, 0.1614], ["La", "2g", 0, 0, 0.4194], ["Pd", "2g", 0, 0, 0.2909], ["In", "1c", 0.5, 0.5, 0], ["In", "2e", 0, 0.5, 0.5], ["In", "2h", 0.5, 0.5, 0.1624], ["In", "2h", 0.5, 0.5, 0.4182], ["In", "4i", 0, 0.5, 0.0804], ["In", "4i", 0, 0.5, 0.24], ["In", "4i", 0, 0.5, 0.3411]], "relaxed_in": "r²SCAN", "starting_structure": "a guess, made by putting other elements into another crystal's structure, and relaxing or resizing it with learned potentials"}, "ground_state": {"method": "r²SCAN", "program": "dft", "energy_above_hull_meV_per_atom": 2, "magnetic_order": "none"}, "notes_on_the_results": {"notes": ["The plasma frequency is 4.57 eV in the ab plane and 2.57 along c, with a root mean square of 4.02. On their own k-mesh, these sums have 0.43 states per eV and atom at the Fermi level.", "The resistivity times λ is 15.9 × 10⁻¹⁶ Ω m² in the ab plane and 44.2 along c, with a harmonic mean of 20.2."]}, "run_times": {"this_property": ["r²SCAN single point with band energies, 12 runs (26 atoms, 64 k-points): from 20 s (bands at 56 k-points) to 4.7 min (bands at 765 k-points) on 16 vCPUs, summing to 30 min.", "BoltzTraP2, band interpolation and Boltzmann transport, 6 runs (26 atoms, 13 bands): from 3 s (108 irreducible k-points) to 18 s (1,530 irreducible k-points) on 4 vCPUs (AMD EPYC), summing to 43 s.", "Together these used 8.1 vCPU-hours."]}}